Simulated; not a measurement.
{"formula": "Fr2U3S6", "space_group": "C2/m", "property": "orbital make-up of the electronic states", "method": {"name": "r²SCAN+rVV10, with Löwdin's projections of the states", "program": "our DFT code", "known_error": "In our tests on 61 crystals, our DFT code and VASP agreed within 0.05 eV on a centre and 1 point on a share nine times in ten, but another choice of orbitals often changes a share by 10 to 60% of itself, and typically moves a centre by 0.1 eV, or by 0.3 for an early metal's d and 0.7 for a metal's p."}, "notes": ["Our DFT code projects the states on free atoms' orbitals, made orthogonal by Löwdin's method, and our own script averages over energy, so counts and shares are approximate.", "A shell's centre is the mean energy of the middle 80% of its filled states, over all its element's atoms, and its marks are the means around their 10% and 90% points. Its count includes its share of the bonds, so a formally empty shell has one too.", "Energies are from the Fermi level, and states are counted down to −12 eV, or −17 for U 6d and S 3p. A shell may have gaps between its marks, so its centre is a mean and needn't be a level. Weight in a distant band can pull a mark far out, and the centre too.", "In reality the 5f states of U are much changed by spin–orbit coupling and by correlation, which are left out, so their figures are only a rough guide.", "Densities of states are of both spins, and are converged to about 5%, except beside narrow peaks and in dips. Those at the Fermi level are averaged over about 0.1 eV, so beside a steep edge they take in its tail.", "The empty d shell of Fr isn't projected on, though those of Ca, Sr and Ba are. So the other atoms' figures take in part of that weight, and can read up to about a fifth higher than they would beside one of those three.", "The rest of the states lies in shells that aren't named, such as most elements' outer s, or in no orbital, as between the atoms. Most metals' empty p shells aren't projected on, so their neighbours' counts and shares take in part of that weight.", "The d shell of U is wide enough to take in part of the neighbours' states, so its weight in the filled states and at the Fermi level can be too high.", "The remaining notes are on the crystal's structure and ground state.", "Nearly all the compounds of Fr from which the hull is built are copies of like elements' compounds, so a missing competing phase is likelier than usual.", "A partly filled 5f shell has several states in r²SCAN, and a calculation can end in one that is up to 0.1 eV per atom above the lowest, with another gap and another ranking of the magnetic orders. In our tests, r²SCAN's volumes for metals with moments on uranium ran from 4% too small to 7% too large.", "DFT can miss strong correlation in the 5f bands of uranium, so the real states at the Fermi level may be quite different.", "r²SCAN+rVV10 can give a metal moments that are too large, or that the real one lacks, and can choose the wrong order."], "caution": "The crystal's structure or ground state is in some doubt; see the notes after the results.", "structure": {"cell": {"a": 7.116, "b": 12.324, "c": 8.655, "beta": 105.87}, "sites": [["Fr", "4g", 0, 0.1668, 0], ["U", "2c", 0, 0, 0.5], ["U", "4h", 0, 0.334, 0.5], ["S", "4i", 0.2737, 0, 0.3236], ["S", "8j", 0.2247, 0.1672, 0.6759]], "relaxed_in": "r²SCAN+rVV10", "starting_structure": "a guess, made by putting other elements into another crystal's structure, with its cell estimated from like compounds, by learned potentials and a fit to DFT's volumes"}, "values": {"filled_shells": {"U 6d": {"electrons_per_atom": 2.1, "centre_eV": null, "lower_mark_eV": null, "upper_mark_eV": -2.7}, "U 5f": {"electrons_per_atom": 3.0, "centre_eV": -0.85, "lower_mark_eV": -3.2, "upper_mark_eV": -0.2}, "S 3p": {"electrons_per_atom": 4.6, "centre_eV": -3.68, "lower_mark_eV": -4.8, "upper_mark_eV": -2.9}}, "states_at_the_fermi_level_per_eV_per_atom": 0.34, "mean_states_per_eV_per_atom_in_ranges_from_the_fermi_level": {"−1.5 to 0 eV": 0.48, "−0.3 to 0 eV": 0.44, "0 to 0.3 eV": 0.23, "0 to 1.5 eV": 0.89}, "shares_at_the_fermi_level_percent": {"U 5f": 78, "U 6d": 11, "S 3p": 9, "the rest": 2}, "states_at_the_fermi_level_per_eV_per_atom_of_its_element": {"U 6d": 0.14, "U 5f": 0.96, "S 3p": 0.053}}, "ground_state": {"method": "r²SCAN+rVV10", "program": "our DFT code", "energy_above_hull_meV_per_atom": 0, "magnetic_order": "ferromagnetic", "kind_of_order_is_decided_in_this_method": false}, "notes_on_the_results": {"notes": ["Part of U 6d lies far down, among the s bands, which pull its lower mark down to −13.4 eV, and can pull its centre too, which comes out at −5.34 eV, so neither is given as a value.", "Within 1.5 eV of the Fermi level the density of states, per eV and atom and averaged over about 0.1 eV, is highest (2.61) at the upper end of that range. Unaveraged, it is under 0.002, as in a gap or a very light band, from about −2.68 to −0.88 eV.", "The remaining notes are on the crystal's structure and ground state.", "The ground state's moments on uranium are the spins alone, without the orbital moments that spin–orbit coupling brings. The real moments on uranium, and their order, may be quite different, and in many such metals they vanish.", "The magnetic order is undecided, since the lowest states are too close to rank with confidence.", "Spin–orbit coupling takes the ground state's density of states at the Fermi level from 0.34 to 0.45 per eV per atom."]}, "run_times": {"this_property": ["Our DFT code, r²SCAN+rVV10 single point with density of states (11 atoms, 180 k-points, 968-point k-mesh for the density of states, spin-polarised): 4.1 min on 16 vCPUs (AMD EPYC)."]}}